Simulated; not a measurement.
{"formula": "CsAgCdTe2", "space_group": "I-4m2", "property": "effective masses", "method": {"name": "r²SCAN+rVV10 without spin–orbit coupling or phonons, as the bare bands' conductivity masses, averaged over each edge's carriers at 300 K", "program": "The DFT code and BoltzTraP2 26.3.1", "known_error": "In our tests against HSE06 with spin–orbit coupling, r²SCAN's mean masses were 8% off for the electrons of 12 semiconductors and 13% off for the holes of nine, which were mostly too light."}, "notes": ["A carrier's mass is the harmonic mean over directions.", "The distance to the next band is the least at one k-point, among the states within 0.1 eV of the edge.", "Spin–orbit coupling on its heavy atoms can change the masses markedly.", "Spin–orbit coupling splits a degenerate valence top, and can make the holes' density-of-states mass lighter.", "The remaining notes are on the crystal's structure and ground state.", "r²SCAN+rVV10 puts Cu's and Ag's filled d levels too high, so such a compound's gap is typically 0.6 to 1.1 eV too narrow, and can close.", "With spin–orbit coupling a gap in r²SCAN+rVV10 is usually too narrow, so it needn't be nearer the real one than the gap without."], "structure": {"cell": {"a": 4.586, "c": 15.754}, "sites": [["Cs", "2a", 0, 0, 0], ["Ag", "2c", 0, 0.5, 0.25], ["Cd", "2d", 0, 0.5, 0.75], ["Te", "4e", 0, 0, 0.3619]], "relaxed_in": "r²SCAN+rVV10", "starting_structure": "a guess, made by putting other elements into another crystal's structure, and relaxing or resizing it with learned potentials"}, "values": {"electron_mass_mₑ": 0.21, "electron_density_of_states_mass_mₑ": 0.2, "effective_density_of_conduction_states_at_300_K_per_cm3": 2.2e+18, "conduction_bottom_at": "Γ", "distance_to_the_next_conduction_band_eV": 1.02, "hole_mass_mₑ": 0.91, "hole_masses_by_direction_mₑ": {"in the ab plane": 0.63, "along c": 12}, "hole_density_of_states_mass_mₑ": 2.9, "effective_density_of_valence_states_at_300_K_per_cm3": 1.3e+20, "valence_top_at": "Γ", "distance_to_the_next_valence_band_eV": 0.0}, "ground_state": {"method": "r²SCAN+rVV10", "program": "dft", "energy_above_hull_meV_per_atom": 0, "magnetic_order": "none"}, "notes_on_the_results": {"notes": ["Two bands meet at the valence top, to within 5 meV."]}, "run_times": {"this_property": ["r²SCAN+rVV10 single point with band energies, 3 runs (5 atoms, 75 k-points): from 5 s (bands at 1 k-point) to 16 s (bands at 140 k-points) on 4 vCPUs (AMD EPYC), summing to 30 s.", "r²SCAN+rVV10 single point with band energies, 4 runs (5 atoms, 75 k-points): from 5 s (bands at 190 k-points) to 14 s (bands at 320 k-points) on 16 vCPUs, summing to 34 s.", "BoltzTraP2, band interpolation and Boltzmann transport (5 atoms, 4 bands, 605 irreducible k-points): 19 s on 4 vCPUs (Intel Xeon).", "Together these used 12 vCPU-minutes."]}}